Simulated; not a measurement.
{"material": "Pm-3m LuPd(110) on I4₁/amd YPO₄(110)", "family": "metals on semiconductors and insulators", "design": {"substrate": "YPO4", "film": "LuPd", "fit": 1}, "method": "One abrupt interface between two stoichiometric slabs in vacuum, at 0 K, with the film strained to the substrate. Indices are on the axes of each space group's standard setting. Each crystal was relaxed beforehand in r²SCAN+rVV10 in VASP. The learned potential PET-MAD ranked its faces and endings, and with D3 chose the arrangement, and but for magnetic metals and some other magnets set the film's thinning and inner displacements and each slab's far face, which DFT holds as they are. r²SCAN+rVV10 in our DFT code (PAW, 480 eV, dipole correction) relaxed up to 6 Å on each side of the interface, and the same atoms of each slab alone, for up to three pairs of endings. The values are those of the pair with the highest work of separation less the cost of its two cuts, which is the potential's less what the bare slabs gain in DFT. Band edges are those of the unstrained bulk crystals in HSE06, plus any spin–orbit shift from r²SCAN in VASP, lined up by the atoms' potentials in each slab's middle, and followed to the interface along any field there.", "check_against_measurements": {"summary": "The barriers were compared with published measurements on 249 pairs, whatever face was measured and with a pair's two barriers related by its measured gap, and were 0.45 eV off for electrons and 0.53 for holes (root mean square), with the largest misses on wide gaps. Their differences between two substrates under one metal beat predicting none, though for electrons only narrowly without the gaps of over 5 eV, but those between two metals on one substrate didn't: they were 0.44 eV off against 0.38, though 70% of those measured at 0.2 eV or more had the right sign. The works were compared with those of 62 pairs, mostly from liquid drops on ceramics or glass and then raised by 28% (the median by which the solid metals' calculated surface energies exceed their liquids' measured surface tensions), and were 0.76 J/m² too high on average, most of all on nitrides, SiC and diamond, and their differences were worse than predicting none (1.04 against 0.54 J/m²). The dipole is unchecked. Where two metals' barriers were calculated to differ by 0.65 eV or more, the measured difference was typically a third of that, so a ranking of metals is the calculation's, and may not hold in real contacts. The 25 electron barriers that were calculated at 0.6 eV or less, with 1.5 eV or more for holes, were 0.5 eV too low on average. About a fifth of the library was added after this comparison: most of its magnets, ordered alloys and semimetals, every crystal of over 24 atoms, and those with Pr, Nd or a noble gas. Eleven electron barriers with those metals, seven of them Cr's, were then 0.77 eV off, or 0.43 without Cr on BN, which was 2.2 eV too low. Three more were stopped unfinished.", "properties": {"electron barrier": {"bar": "missed, with an error in a change of substrate of 0.63 eV, against a bar of 0.40 and 1.31 for predicting no change", "least_change_taken_as_resolved": "0.65 eV"}, "hole barrier": {"bar": "missed, with an error in a change of substrate of 0.80 eV, against a bar of 0.40 and 1.71 for predicting no change", "least_change_taken_as_resolved": "0.8 eV"}}, "failed": {"a barrier's change between two metals on one substrate": "an error of 0.44 eV, against a bar of 0.40 and 0.38 for predicting no change", "work of separation": "an error in a change of 1.04 J/m², against a bar of 0.45 and 0.54 for predicting no change"}}, "known_limit": "Against measurements of liquid metals on crystals with a gap, this method's works of separation did worse than predicting no change. They are those of ideal, clean faces, and can be many times the measured ones, above all on diamond, SiC and nitrides. Where our DFT code holds a lanthanide's 4f shell in the core, it uses pslibrary's PAW files with an added f projector. That projector was set by agreement with VASP, so a repeat in VASP isn't wholly independent.", "warnings": ["The 4f electrons of Lu are held in the core, as for a trivalent atom, by pslibrary's PAW files with an added f projector that was set by agreement with VASP.", "Nothing tests how far the two crystals would react in time, or whether this interface could be grown. Other faces, endings or oxygen contents can give very different values."], "substrate": {"formula": "YPO4", "space_group": "I4_1/amd", "lattice_lengths_A": [6.861, 6.861, 6.022], "face": "(110)", "cells_in_the_ending": 1, "outer_planes_before_relaxing": "O₂, YP at 0.9 Å, O₂ at 1.7 Å, O₂ at 2.4 Å", "on_the_relaxed_bare_face": "each element's outermost atom lies at a depth of 0.0 Å for O, 0.8 Å for P and 1.0 Å for Y", "hse06_gap_eV": 7.87, "r2scan_rvv10_gap_without_spin_orbit_coupling_eV": 6.61, "spin_orbit_coupling_included": true, "bare_ionisation_energy_eV": 8.97, "bare_electron_affinity_eV": 1.1}, "film": {"formula": "LuPd", "space_group": "Pm-3m", "lattice_lengths_A": [3.395, 3.395, 3.395], "face": "(110)", "cells_in_the_ending": 1, "outer_planes_before_relaxing": "LuPd, LuPd at 2.4 Å", "on_the_relaxed_bare_face": "each element's outermost atom lies at a depth of 0.0 Å for Lu and 0.3 Å for Pd", "note": "The lattice lengths are the unstrained crystal's, and the bare levels the strained film's.", "bare_work_function_eV": 3.51}, "fit": "7 cells of LuPd(110) on 4 of YPO₄(110), with [2-21] along [1-13], in 116.9 Å² and 262 atoms; the film is strained by +3.2% and −0.8% in the plane and −1.2% along its normal", "values": {"electron_barrier_eV": 2.4, "hole_barrier_eV": 5.47, "work_of_separation_J_per_m2": 1.09, "shortest_distance_across_A": 2.16, "interface_dipole_eV": 0.01}, "standard_errors": {}, "definitions": {"electron_barrier_eV": "The substrate's conduction edge less the Fermi level.", "hole_barrier_eV": "The Fermi level less the substrate's valence edge.", "work_of_separation_J_per_m2": "The energy to part the interface into two relaxed slabs, with the film still strained.", "shortest_distance_across_A": "The shortest distance between an atom of the substrate and one of the film.", "interface_dipole_eV": "How far joining raises the film's levels against the substrate's, from where a common vacuum level puts them."}, "search": ["the learned potential PET-MAD, with D3's dispersion, relaxed 32 placings, and has a work of separation of 1.22 J/m² for this one", "YPO₄ ends, before relaxing and in one cell of its face, in O₂, YP at 0.9 Å, O₂ at 1.7 Å, O₂ at 2.4 Å", "LuPd ends, before relaxing and in one cell of its face, in LuPd, LuPd at 2.4 Å"], "other_endings": [], "bonding": "shortest distance across 2.16 Å (Lu–O, the film's atom first); contacts within 1.17 times their covalent radii and 0.7 Å of both atoms' shortest: Lu–O 5.1 per nm² at 2.16–2.27 Å, Pd–Y 1.7 per nm² at 3.13 Å", "structure": {"cell_A": [[0.641, 10.233, 0.0], [-11.42, 0.0, 0.0], [0.0, 0.0, 44.8]], "symbols": "O O Y P O O O O Y P O O O O Y P O O O O Y P O O O O Y P O O O O Y P O O O O Y P O O O O Y P O O O O Y P O O O O Y P O O O O Y P O O O O Y P O O O O Y P O O O O Y P O O O O Y P O O O O Y P O O O O Y P O O O O Y P O O O O Y P O O O O Y P O O O O Y P O O O O Y P O O O O Y P O O O O Y P O O O O Y P O O O O Y P O O O O Y P O O O O Y P O O O O Y P O O O O Y P O O O O Y P O O O O Y P O O Lu Pd Lu Pd Lu Pd Lu Pd Lu Pd Lu Pd Lu Pd Lu Pd Lu Pd Lu Pd Lu Pd Lu Pd Lu Pd Lu Pd Lu Pd Lu Pd Lu Pd Lu Pd Lu Pd Lu Pd Lu Pd Lu Pd Lu Pd Lu Pd Lu Pd Lu Pd Lu Pd Lu Pd Lu Pd Lu Pd Lu Pd Lu Pd Lu Pd Lu Pd Lu Pd", "substrate_atoms": 192, "positions_from_the_learned_potential_A": [[-1.21, 1.25, 7.15], [-7.03, 3.86, 7.14], [-2.22, 10.23, 8.15], [-6.98, 2.56, 7.94], [-2.54, 2.28, 8.84], [-5.71, 2.84, 8.85], [-4.47, 0.35, 9.66], [-3.78, 4.77, 9.66], [-4.12, 2.56, 10.48], [-5.71, 0.0, 10.5], [-5.92, 1.26, 11.35], [-2.33, 3.85, 11.35], [-5.18, 3.85, 12.07], [-3.07, 1.26, 12.07], [-6.98, 2.56, 12.93], [-2.85, -0.0, 12.93], [-6.62, 4.75, 13.78], [-1.63, 0.36, 13.78], [-2.89, 2.92, 14.5], [-5.35, 2.19, 14.5], [-5.71, 0.0, 15.35], [-4.12, 2.56, 15.35], [-4.34, 3.82, 16.2], [-3.9, 1.3, 16.2], [-1.05, 1.3, 16.93], [-7.2, 3.82, 16.93], [-2.85, 0.0, 17.78], [-6.98, 2.56, 17.78], [-2.49, 2.19, 18.63], [-5.75, 2.92, 18.63], [-4.48, 0.36, 19.35], [-3.76, 4.75, 19.35], [-4.12, 2.56, 20.2], [-5.71, 0.0, 20.2], [-5.93, 1.26, 21.08], [-2.32, 3.86, 21.08], [-5.16, 3.88, 21.82], [-3.08, 1.25, 21.85], [-6.98, 2.56, 22.59], [-2.86, 0.0, 22.71], [-6.59, 4.74, 23.56], [-1.63, 0.36, 23.56], [-2.89, 2.92, 24.19], [-5.38, 2.13, 24.18], [-5.74, 0.03, 25.14], [-4.17, 2.6, 25.01], [-4.44, 3.89, 25.76], [-3.93, 1.36, 25.91], [-3.74, 6.37, 7.15], [-9.56, 8.97, 7.14], [-5.39, 5.11, 8.15], [-9.51, 7.67, 7.94], [-5.08, 7.4, 8.84], [-8.24, 7.95, 8.85], [-7.0, 5.46, 9.66], [-6.32, 9.89, 9.66], [-6.66, 7.68, 10.48], [-8.25, 5.12, 10.5], [-8.45, 6.38, 11.35], [-4.86, 8.97, 11.35], [-7.71, 8.97, 12.07], [-5.6, 6.38, 12.07], [-9.51, 7.67, 12.93], [-5.39, 5.12, 12.93], [-9.15, 9.87, 13.78], [-4.16, 5.48, 13.78], [-5.43, 8.04, 14.5], [-7.88, 7.31, 14.5], [-8.24, 5.12, 15.35], [-6.66, 7.67, 15.35], [-6.88, 8.94, 16.2], [-6.44, 6.41, 16.2], [-3.58, 6.41, 16.93], [-9.73, 8.94, 16.93], [-5.39, 5.12, 17.78], [-9.51, 7.67, 17.78], [-5.03, 7.31, 18.63], [-8.28, 8.04, 18.63], [-7.02, 5.48, 19.35], [-6.3, 9.87, 19.35], [-6.66, 7.67, 20.2], [-8.24, 5.12, 20.2], [-8.47, 6.37, 21.08], [-4.85, 8.98, 21.08], [-7.66, 8.94, 21.85], [-5.65, 6.41, 21.85], [-9.51, 7.64, 22.62], [-5.41, 5.14, 22.67], [-9.14, 9.79, 23.5], [-4.17, 5.56, 23.5], [-5.45, 8.17, 24.25], [-7.86, 7.18, 24.25], [-8.21, 5.09, 25.14], [-6.66, 7.67, 25.07], [-7.09, 8.87, 25.93], [-6.22, 6.47, 25.93], [-6.92, 1.25, 7.15], [-1.32, 3.86, 7.14], [-7.93, 10.23, 8.15], [-1.27, 2.56, 7.94], [-8.25, 2.28, 8.84], [0.0, 2.84, 8.85], [-10.18, 0.35, 9.66], [-9.49, 4.77, 9.66], [-9.83, 2.56, 10.48], [-0.0, 0.0, 10.5], [-0.21, 1.26, 11.35], [-8.04, 3.85, 11.35], [-10.89, 3.85, 12.07], [-8.78, 1.26, 12.07], [-1.27, 2.56, 12.93], [-8.56, -0.0, 12.93], [-0.91, 4.75, 13.78], [-7.34, 0.36, 13.78], [-8.6, 2.92, 14.5], [-11.06, 2.19, 14.5], [-0.0, 0.0, 15.35], [-9.83, 2.56, 15.35], [-10.05, 3.82, 16.2], [-9.61, 1.3, 16.2], [-6.76, 1.3, 16.93], [-1.49, 3.82, 16.93], [-8.56, 0.0, 17.78], [-1.27, 2.56, 17.78], [-8.2, 2.19, 18.63], [-0.04, 2.92, 18.63], [-10.19, 0.36, 19.35], [-9.47, 4.75, 19.35], [-9.83, 2.56, 20.2], [-0.0, 0.0, 20.2], [-0.21, 1.26, 21.08], [-8.03, 3.86, 21.08], [-10.87, 3.86, 21.85], [-8.79, 1.23, 21.83], [-1.27, 2.56, 22.59], [-7.9, 10.21, 22.67], [-0.9, 4.75, 23.56], [-7.36, 0.38, 23.57], [-8.57, 2.99, 24.18], [-11.06, 2.19, 24.19], [-11.34, 0.02, 24.98], [-9.79, 2.52, 25.01], [-10.02, 3.76, 25.91], [-9.51, 1.23, 25.76], [-9.45, 6.37, 7.15], [-3.85, 8.97, 7.14], [0.32, 5.11, 8.15], [-3.8, 7.67, 7.94], [-10.79, 7.4, 8.84], [-2.53, 7.95, 8.85], [-1.29, 5.46, 9.66], [-0.61, 9.89, 9.66], [-0.95, 7.68, 10.48], [-2.54, 5.12, 10.5], [-2.74, 6.38, 11.35], [-10.57, 8.97, 11.35], [-2.0, 8.97, 12.07], [0.11, 6.38, 12.07], [-3.8, 7.67, 12.93], [0.32, 5.12, 12.93], [-3.44, 9.87, 13.78], [-9.87, 5.48, 13.78], [0.28, 8.04, 14.5], [-2.17, 7.31, 14.5], [-2.53, 5.12, 15.35], [-0.95, 7.67, 15.35], [-1.17, 8.94, 16.2], [-0.73, 6.41, 16.2], [-9.29, 6.41, 16.93], [-4.02, 8.94, 16.93], [0.32, 5.12, 17.78], [-3.8, 7.67, 17.78], [-10.74, 7.31, 18.63], [-2.57, 8.04, 18.63], [-1.31, 5.48, 19.35], [-0.59, 9.87, 19.35], [-0.95, 7.67, 20.2], [-2.53, 5.12, 20.2], [-2.75, 6.38, 21.08], [-10.56, 8.98, 21.08], [-1.99, 8.97, 21.86], [0.1, 6.38, 21.86], [-3.8, 7.71, 22.62], [-11.09, 5.12, 22.71], [-3.44, 9.87, 23.57], [-9.87, 5.48, 23.57], [0.31, 7.94, 24.37], [-2.2, 7.41, 24.37], [-2.61, 5.1, 24.98], [-0.95, 7.68, 25.24], [-0.97, 8.97, 26.11], [-0.92, 6.39, 26.11], [-10.15, 4.02, 37.66], [-10.78, 6.93, 37.39], [-9.19, 6.21, 35.21], [-0.31, 4.75, 35.35], [-10.14, 4.02, 32.89], [-10.77, 6.95, 32.89], [-9.11, 6.22, 30.6], [-0.25, 4.77, 30.5], [-10.17, 3.96, 28.07], [-10.43, 6.86, 28.43], [-1.9, 5.48, 37.66], [-2.53, 8.4, 37.39], [-0.94, 7.67, 35.21], [-3.48, 6.21, 35.35], [-1.89, 5.49, 32.89], [-2.53, 8.41, 32.89], [-0.94, 7.67, 30.63], [-3.5, 6.25, 30.47], [-1.69, 5.77, 28.18], [-2.88, 8.48, 28.43], [0.01, 9.86, 37.66], [-1.27, 2.55, 37.39], [-11.1, 1.82, 35.21], [-2.22, 0.36, 35.35], [0.01, 9.87, 32.89], [-1.26, 2.56, 32.89], [-11.15, 1.79, 30.55], [-2.27, 0.34, 30.5], [-0.19, 9.58, 28.18], [-1.26, 2.54, 28.34], [-5.07, 6.94, 37.66], [-5.7, 9.86, 37.39], [-4.11, 9.13, 35.21], [-6.65, 7.67, 35.35], [-5.06, 6.95, 32.89], [-5.7, 9.87, 32.89], [-4.19, 9.14, 30.6], [-6.65, 7.67, 30.22], [-5.12, 6.74, 27.9], [-5.54, 9.86, 28.28], [-3.81, 1.09, 37.66], [-4.44, 4.01, 37.39], [-2.85, 3.29, 35.21], [-5.39, 1.83, 35.35], [-3.8, 1.1, 32.89], [-4.43, 4.02, 32.89], [-2.79, 3.33, 30.55], [-5.41, 1.9, 30.43], [-3.77, 1.16, 28.07], [-4.2, 4.06, 28.38], [-8.24, 8.4, 37.66], [-9.51, 1.09, 37.39], [-7.92, 0.36, 35.21], [-9.82, 9.13, 35.35], [-8.24, 8.41, 32.89], [-9.51, 1.1, 32.89], [-7.96, 0.35, 30.51], [-9.81, 9.1, 30.47], [-8.19, 8.6, 27.91], [-9.76, 1.04, 28.38], [-6.98, 2.55, 37.66], [-7.61, 5.47, 37.39], [-6.02, 4.75, 35.21], [-8.56, 3.29, 35.35], [-6.97, 2.56, 32.89], [-7.6, 5.49, 32.89], [-5.98, 4.76, 30.51], [-8.53, 3.21, 30.44], [-6.98, 2.55, 28.18], [-7.77, 5.48, 28.28]], "relaxed_positions_A": [[-1.21, 1.25, 7.15], [-7.03, 3.86, 7.14], [-2.22, 10.23, 8.15], [-6.98, 2.56, 7.94], [-2.54, 2.28, 8.84], [-5.71, 2.84, 8.85], [-4.47, 0.35, 9.66], [-3.78, 4.77, 9.66], [-4.12, 2.56, 10.48], [-5.71, 0.0, 10.5], [-5.92, 1.26, 11.35], [-2.33, 3.85, 11.35], [-5.18, 3.85, 12.07], [-3.07, 1.26, 12.07], [-6.98, 2.56, 12.93], [-2.85, 0.0, 12.93], [-6.62, 4.75, 13.78], [-1.63, 0.36, 13.78], [-2.89, 2.92, 14.5], [-5.35, 2.19, 14.5], [-5.71, 0.0, 15.35], [-4.12, 2.56, 15.35], [-4.34, 3.82, 16.2], [-3.9, 1.3, 16.2], [-1.05, 1.3, 16.93], [-7.2, 3.82, 16.93], [-2.85, 0.0, 17.78], [-6.98, 2.56, 17.78], [-2.49, 2.19, 18.63], [-5.75, 2.92, 18.63], [-4.48, 0.36, 19.35], [-3.76, 4.75, 19.35], [-4.12, 2.56, 20.2], [-5.71, 0.0, 20.2], [-5.93, 1.27, 21.05], [-2.32, 3.85, 21.05], [-5.15, 3.88, 21.78], [-3.07, 1.26, 21.81], [-6.98, 2.56, 22.6], [-2.85, 0.0, 22.68], [-6.58, 4.74, 23.51], [-1.6, 0.36, 23.52], [-2.91, 2.91, 24.17], [-5.39, 2.09, 24.14], [-5.78, 0.02, 25.16], [-4.2, 2.59, 24.98], [-4.52, 3.9, 25.67], [-3.97, 1.37, 25.91], [-3.74, 6.37, 7.15], [-9.56, 8.97, 7.14], [-5.39, 5.11, 8.15], [-9.51, 7.67, 7.94], [-5.08, 7.4, 8.84], [-8.24, 7.95, 8.85], [-7.0, 5.46, 9.66], [-6.32, 9.89, 9.66], [-6.66, 7.68, 10.48], [-8.25, 5.12, 10.5], [-8.45, 6.38, 11.35], [-4.86, 8.97, 11.35], [-7.71, 8.97, 12.07], [-5.6, 6.38, 12.07], [-9.51, 7.67, 12.93], [-5.39, 5.12, 12.93], [-9.15, 9.87, 13.78], [-4.16, 5.48, 13.78], [-5.43, 8.04, 14.5], [-7.88, 7.31, 14.5], [-8.24, 5.12, 15.35], [-6.66, 7.67, 15.35], [-6.88, 8.94, 16.2], [-6.44, 6.41, 16.2], [-3.58, 6.41, 16.93], [-9.73, 8.94, 16.93], [-5.39, 5.12, 17.78], [-9.51, 7.67, 17.78], [-5.03, 7.31, 18.63], [-8.28, 8.04, 18.63], [-7.02, 5.48, 19.35], [-6.3, 9.87, 19.35], [-6.66, 7.67, 20.2], [-8.24, 5.12, 20.2], [-8.47, 6.38, 21.06], [-4.84, 8.97, 21.06], [-7.68, 8.94, 21.8], [-5.64, 6.41, 21.8], [-9.53, 7.63, 22.65], [-5.39, 5.14, 22.63], [-9.17, 9.8, 23.45], [-4.15, 5.55, 23.45], [-5.46, 8.19, 24.18], [-7.85, 7.16, 24.18], [-8.18, 5.1, 25.16], [-6.66, 7.67, 25.01], [-7.11, 8.86, 25.87], [-6.2, 6.49, 25.87], [-6.92, 1.25, 7.15], [-1.32, 3.86, 7.14], [-7.93, 10.23, 8.15], [-1.27, 2.56, 7.94], [-8.25, 2.28, 8.84], [0.0, 2.84, 8.85], [-10.18, 0.35, 9.66], [-9.49, 4.77, 9.66], [-9.83, 2.56, 10.48], [-0.0, 0.0, 10.5], [-0.21, 1.26, 11.35], [-8.04, 3.85, 11.35], [-10.89, 3.85, 12.07], [-8.78, 1.26, 12.07], [-1.27, 2.56, 12.93], [-8.56, 0.0, 12.93], [-0.91, 4.75, 13.78], [-7.34, 0.36, 13.78], [-8.6, 2.92, 14.5], [-11.06, 2.19, 14.5], [0.0, 0.0, 15.35], [-9.83, 2.56, 15.35], [-10.05, 3.82, 16.2], [-9.61, 1.3, 16.2], [-6.76, 1.3, 16.93], [-1.49, 3.82, 16.93], [-8.56, 0.0, 17.78], [-1.27, 2.56, 17.78], [-8.2, 2.19, 18.63], [-0.04, 2.92, 18.63], [-10.19, 0.36, 19.35], [-9.47, 4.75, 19.35], [-9.83, 2.56, 20.2], [0.0, 0.0, 20.2], [-0.22, 1.26, 21.05], [-8.02, 3.85, 21.05], [-10.89, 3.86, 21.81], [-8.8, 1.24, 21.78], [-1.27, 2.56, 22.63], [-7.92, 10.21, 22.63], [-0.93, 4.76, 23.52], [-7.37, 0.38, 23.51], [-8.56, 3.03, 24.14], [-11.05, 2.21, 24.18], [-11.31, 0.03, 25.02], [-9.76, 2.52, 24.98], [-9.98, 3.74, 25.91], [-9.44, 1.22, 25.67], [-9.45, 6.37, 7.15], [-3.85, 8.97, 7.14], [0.32, 5.11, 8.15], [-3.8, 7.67, 7.94], [-10.79, 7.4, 8.84], [-2.53, 7.95, 8.85], [-1.29, 5.46, 9.66], [-0.61, 9.89, 9.66], [-0.95, 7.68, 10.48], [-2.54, 5.12, 10.5], [-2.74, 6.38, 11.35], [-10.57, 8.97, 11.35], [-2.0, 8.97, 12.07], [0.11, 6.38, 12.07], [-3.8, 7.67, 12.93], [0.32, 5.12, 12.93], [-3.44, 9.87, 13.78], [-9.87, 5.48, 13.78], [0.28, 8.04, 14.5], [-2.17, 7.31, 14.5], [-2.53, 5.12, 15.35], [-0.95, 7.67, 15.35], [-1.17, 8.94, 16.2], [-0.73, 6.41, 16.2], [-9.29, 6.41, 16.93], [-4.02, 8.94, 16.93], [0.32, 5.12, 17.78], [-3.8, 7.67, 17.78], [-10.74, 7.31, 18.63], [-2.57, 8.04, 18.63], [-1.31, 5.48, 19.35], [-0.59, 9.87, 19.35], [-0.95, 7.67, 20.2], [-2.53, 5.12, 20.2], [-2.75, 6.38, 21.05], [-10.56, 8.96, 21.05], [-1.99, 8.97, 21.82], [0.09, 6.38, 21.82], [-3.79, 7.72, 22.65], [-11.11, 5.11, 22.68], [-3.43, 9.88, 23.54], [-9.88, 5.47, 23.54], [0.31, 7.93, 24.35], [-2.21, 7.42, 24.35], [-2.64, 5.09, 25.02], [-0.95, 7.67, 25.22], [-0.95, 8.97, 26.09], [-0.95, 6.38, 26.09], [-10.15, 4.01, 37.62], [-10.79, 6.93, 37.35], [-9.19, 6.2, 35.17], [-0.32, 4.74, 35.31], [-10.15, 4.02, 32.85], [-10.78, 6.94, 32.85], [-9.11, 6.22, 30.52], [-0.24, 4.77, 30.49], [-10.19, 3.94, 28.05], [-10.44, 6.91, 28.38], [-1.9, 5.47, 37.62], [-2.54, 8.39, 37.35], [-0.95, 7.67, 35.17], [-3.49, 6.21, 35.31], [-1.9, 5.48, 32.85], [-2.53, 8.4, 32.85], [-0.94, 7.67, 30.61], [-3.52, 6.27, 30.45], [-1.67, 5.81, 28.15], [-2.87, 8.44, 28.38], [0.0, 9.86, 37.62], [-1.27, 2.54, 37.35], [-11.1, 1.82, 35.17], [-2.22, 0.36, 35.31], [0.01, 9.86, 32.85], [-1.27, 2.56, 32.85], [-11.17, 1.75, 30.48], [-2.29, 0.34, 30.49], [-0.22, 9.54, 28.15], [-1.26, 2.55, 28.28], [-5.08, 6.93, 37.62], [-5.71, 9.85, 37.35], [-4.12, 9.13, 35.17], [-6.66, 7.67, 35.31], [-5.07, 6.94, 32.85], [-5.7, 9.86, 32.85], [-4.2, 9.13, 30.52], [-6.65, 7.67, 30.23], [-5.17, 6.72, 27.87], [-5.53, 9.92, 28.25], [-3.81, 1.09, 37.62], [-4.44, 4.0, 37.35], [-2.85, 3.28, 35.17], [-5.39, 1.82, 35.31], [-3.8, 1.09, 32.85], [-4.44, 4.02, 32.85], [-2.78, 3.37, 30.48], [-5.36, 1.88, 30.45], [-3.76, 1.18, 28.05], [-4.18, 4.08, 28.32], [-8.25, 8.4, 37.62], [-9.52, 1.08, 37.35], [-7.93, 0.36, 35.17], [-9.83, 9.13, 35.31], [-8.24, 8.4, 32.85], [-9.51, 1.09, 32.85], [-7.97, 0.37, 30.47], [-9.79, 9.08, 30.45], [-8.14, 8.62, 27.87], [-9.77, 1.03, 28.32], [-6.98, 2.55, 37.62], [-7.61, 5.47, 37.35], [-6.02, 4.74, 35.17], [-8.56, 3.28, 35.31], [-6.98, 2.56, 32.85], [-7.61, 5.48, 32.85], [-5.98, 4.74, 30.47], [-8.59, 3.23, 30.45], [-6.98, 2.56, 28.2], [-7.78, 5.43, 28.25]], "largest_force_eV_per_A": 0.053}, "run_times": ["structure search with the learned potential PET-MAD and D3 (262 atoms): 700 s on 16 vCPUs (AMD EPYC).", "r²SCAN+rVV10 potentials and edges of a bulk crystal in our DFT code (12 atoms): 15 s on 16 vCPUs (Intel Xeon).", "HSE06 band edges of a bulk crystal in our DFT code (12 atoms): 9 s on 16 vCPUs (AMD EPYC).", "r²SCAN+rVV10 relaxation of a slab in our DFT code, 4 runs (70 to 262 atoms): 172 to 6,771 s each on 16 vCPUs (AMD EPYC, Intel Xeon).", "r²SCAN+rVV10 single point of a slab in our DFT code (262 atoms): 2,356 s on 60 vCPUs (Intel Xeon).", "r²SCAN+rVV10 relaxation of a slab in our DFT code (192 atoms): 160 s on 16 vCPUs (Intel Xeon).", "r²SCAN+rVV10 single point of a slab in our DFT code (192 atoms): 300 s on 16 vCPUs (Intel Xeon).", "r²SCAN+rVV10 single point of a slab in our DFT code (70 atoms): 405 s on 16 vCPUs (Intel Xeon)."]}